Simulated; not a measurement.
{"formula": "RbCeSiS4", "space_group": "P2_1", "property": "refractive index and optical absorption", "method": {"name": "r²SCAN+rVV10 by independent particles, moved to HSE06's gap, without excitons, local fields, phonons or spin–orbit coupling", "program": "dft", "known_error": "We have no test on magnets, and in our tests on 54 other crystals with direct gaps over 1.2 eV, it missed the refractive index measured below the gap by 3% on average."}, "notes": ["Spin–orbit coupling, which is left out, splits a partly filled f shell, and may change the gap and this spectrum markedly.", "The onsets share the error of HSE06's gap. We have no test on such magnets, and in our tests on 44 magnetic insulators of 3d metals HSE06 missed the measured gap by 0.7 eV on average.", "Coordinates of k are in the reciprocal axes of the conventional cell.", "The remaining notes are on the crystal's structure and ground state.", "r²SCAN leaves the 4f electron of trivalent Ce at the Fermi level, which can make an insulator a metal. A partly filled 4f shell has several states in r²SCAN, and a calculation can end in one that is up to 0.1 eV per atom above the lowest.", "r²SCAN+rVV10 can choose the wrong magnetic order, or give one to a crystal that really has none."], "caution": "Some of these results are doubtful; see the notes after them.", "values": {"refractive_index_at_long_wavelengths": 1.98, "electronic_permittivity": 3.92, "refractive_index_at_589_nm": 2.02, "refractive_index_at_589_nm_by_polarisation": {"nearly perpendicular to the ab plane": 1.98, "along b": 2.02, "at 5° from a": 2.06}, "birefringence_at_long_wavelengths": 0.066, "birefringence_at_589_nm": 0.075, "abbe_number": 34, "onset_of_direct_absorption_at_1_per_μm_eV": 3.6, "onset_above_band_gap_eV": 0.03, "onset_of_direct_absorption_at_10_per_μm_eV": 5.58, "direct_absorption_at_589_nm_per_μm": 0, "efficiency_of_an_ideal_solar_cell_0.5_μm_thick_by_direct_absorption_percent": 0.6}, "structure": {"cell": {"a": 6.518, "b": 6.662, "c": 8.924, "beta": 108.34}, "sites": [["Rb", "2a", 0.2238, 0, 0.433], ["Ce", "2a", 0.2658, 0.0201, 0.9484], ["Si", "2a", 0.2924, 0.4896, 0.1812], ["S", "2a", 0.1005, 0.4924, 0.3313], ["S", "2a", 0.0996, 0.4542, 0.9403], ["S", "2a", 0.4867, 0.7521, 0.2116], ["S", "2a", 0.4793, 0.7516, 0.7746]], "relaxed_in": "r²SCAN+rVV10", "starting_structure": "a guess, made by putting other elements into another crystal's structure, and relaxing or resizing it with learned potentials"}, "ground_state": {"method": "r²SCAN+rVV10", "program": "dft", "energy_above_hull_meV_per_atom": 0, "magnetic_order": "ferromagnetic", "kind_of_order_is_decided_in_this_method": false}, "notes_on_the_results": {"notes": ["Every transition is moved up by 2.64 eV, which makes the least direct gap 3.60 eV, as in HSE06. That is also its band gap, to within 0.02 eV.", "The transition across r²SCAN+rVV10's least direct gap, at a point near k = (0.11, 0, −0.06), is forbidden or nearly so: its Kane energy 2|p|²/m is under 0.01 eV. No transition at that point up to 3.0 eV higher has a mean Kane energy of 1 eV.", "Some polarisation reaches 1 per μm at 3.60 eV, but from 3.83 to 4.21 eV none does, and only at 5.31 eV do they all. The first polarisation lies along b and the last along c, 90° apart. In between, the strongest absorption falls back to 0.00 per μm, at 4.01 eV.", "Up to 11 eV, the mean ε₂, smoothed by 0.1 eV, has a peak of 7.8 at 9.9 eV.", "The shift exceeds the gap that it corrects, so the strength of the absorption near the edge is uncertain. Where that absorption is strong, the index is uncertain too, even at long wavelengths. In a magnet one shift for all transitions is crude, and those within an ion's own shell, which colour many such crystals, are missing. r²SCAN+rVV10 misplaces the f levels of Ce, so the transitions from or to them are unreliable.", "A weaker band lies below the main absorption, and the onset at 1 per μm may be either's.", "The remaining notes are on the crystal's structure and ground state.", "The magnetic order is undecided, since the lowest states are too close to rank with confidence.", "Beside the open 4f shell of trivalent Ce, the gap in r²SCAN+rVV10 usually opens at the 4f levels, and one of this size was typically a third of HSE06's in our tests."]}, "run_times": {"this_property": ["HSE06 single point with band energies (14 atoms, 24 k-points, bands at 7 k-points, spin-polarised): 12 min on 16 vCPUs (AMD EPYC).", "r²SCAN+rVV10 single point with independent-particle optics, 2 runs (14 atoms, 120 k-points, spin-polarised): 2.6 min (1 k-point for the optics, 46 empty bands) and 22 min (91 empty bands, k·p interpolation between the k-points) on 16 vCPUs.", "Together these used 9.8 vCPU-hours."]}}